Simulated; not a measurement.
{"title": "Ordered monolayers of R–COOH (R = butyl) on bare RuO₂(110)", "method": "Plane-wave PAW DFT in VASP 6.6.1, at 0 K with no vibrations. rev-vdW-DF2 relaxed the structures, and r²SCAN+rVV10, optB88-vdW and BEEF-vdW are single points on those. The three vdW-DFs use VASP's recommended PAW datasets at 500 eV, and r²SCAN+rVV10 harder ones at 600 eV. The single points have real-space projectors, a dipole correction and on a metal a finer mesh of k-points than the relaxations. Smearing is Gaussian, of 0.15 eV on a metal and otherwise 0.03, and energies are extrapolated to none. At each density, rigid molecules with extended chains were packed from random starts, the learned potential PET-MAD-S with D3 relaxed and varied the best of those, and DFT relaxed the lowest few. The free molecule is the lowest of up to four conformers, with its chain extended. A second search on the potential began from the lowest arrangements of the heads and their protons that it had found with ethyl tails.", "known_errors": "This kind of calculation missed our marks against measured monolayers, each of which was compared at its measured density, or else at the one with the lowest energy per molecule. For 33 layers the change of work function was off by 0.5 to 0.6 eV (69 to 87%, by the functional), mostly too negative, which is about as poor as guessing one value. Only 8 of those were measured from a clean face, and there rev-vdW-DF2 was off by 0.4 eV (56%). The tilts of 22 were off by 23° (109%), mostly too large. The thicknesses of 13 were off by 18%, and the densities of 18 by 19%, both mostly too small. The energies are unchecked. A second, harder search of 55 random layers found a packing over 0.1 eV lower for 3 of them, by up to 0.3 eV (16%). It moved their changes of work function, which depend strongly on the packing, by about 0.14 eV (12%) on average, and by up to 1.6 eV. Finer k-points moved 16 layers' energies by at most 0.02 eV (0.3% on average). The layer is a perfect crystal with at most three molecules in its cell, on a flat face. So small a cell can space the heads unevenly, which overstates a layer's crowding. A real layer has disordered chains, domains and pinholes, and may rebuild the face, as thiolates do on Cu, Ag and Au by binding adatoms. The search started from the stated form of the head, with acidic protons free to move, so another form may be lower. No barrier to forming the layer, or to its falling apart, was calculated. The energies leave out the entropy that a gas loses on binding, and any solvent, so they don't by themselves say which density forms. ", "face": {"name": "bare RuO₂(110)", "made": "The slab was cut from the bulk crystal, with 3 trilayers. The lowest is held at the bulk's places. It keeps the lattice constants of r²SCAN+rVV10, and was relaxed again in each layer's own cell.", "caveat": "This slab's lowest state is magnetic in r²SCAN+rVV10, and more weakly so in RPBE, which wasn't checked against a measurement. The values here are with no spin."}, "molecule": {"formula": "C₅H₁₀O₂", "smiles": "OC(=O)CCCC", "R": "butyl"}, "equation": "R–COOH → RCOO* + H*", "notation": "* marks what is on the face, and a negative energy is downhill from the clean face and the gas. The H* is on one of the face's anions. A tilt is from the face's normal, and the thickness runs from the clean face's highest atom to each molecule's highest, both other than H, and is averaged over the cell's molecules. The change of work function is that of the vacuum level over the face, against that under the slab.", "layers": [{"molecules_per_nm²": 5.1, "area_per_molecule_Å²": 19.6, "molecules_in_the_cell": 2, "k_points": "7×7", "energy_of_the_equation_per_molecule_eV": {"rev-vdW-DF2": -2.06, "r²SCAN+rVV10": -2.19, "optB88-vdW": -2.29, "BEEF-vdW": -1.68}, "energy_per_area_in_rev-vdW-DF2_eV_per_nm²": -10.5, "change_of_work_function_eV": {"rev-vdW-DF2": -1.36, "r²SCAN+rVV10": -1.26, "optB88-vdW": -1.33, "BEEF-vdW": -1.25}, "work_function_of_the_clean_slab_eV": {"rev-vdW-DF2": 5.68, "r²SCAN+rVV10": 5.61, "optB88-vdW": 5.75, "BEEF-vdW": 5.78}, "tilt_of_each_tail_degrees": [33, 35], "thickness_Å": 6.8, "gauche_bonds_within_the_cell's_tails": 0, "each_molecule's_bonds_to_the_face_Å": ["O–Ru 2.07, O–Ru 2.09", "none"], "packings_relaxed_with_the_potential": 479, "DFT's_other_packings_above_it_eV_per_molecule": [0.05, 0.26], "doubts": ["Some of these results are doubtful; see the notes after them."], "notes_on_the_results": {"doubts": ["Not every molecule has a bond to the face, going by distances.", "Protons moved as it relaxed. In each cell the molecules have given 1 to the face, where by the equation they give 2. The values are of the relaxed structure.", "A run with spin in rev-vdW-DF2, on the relaxations' k-points, kept 0.9 μB a cell, which the values leave out."]}}, {"molecules_per_nm²": 3.4, "area_per_molecule_Å²": 29.4, "molecules_in_the_cell": 2, "k_points": "5×6", "energy_of_the_equation_per_molecule_eV": {"rev-vdW-DF2": -2.63, "r²SCAN+rVV10": -2.83, "optB88-vdW": -2.88, "BEEF-vdW": -2.1}, "energy_per_area_in_rev-vdW-DF2_eV_per_nm²": -8.9, "change_of_work_function_eV": {"rev-vdW-DF2": -0.78, "r²SCAN+rVV10": -0.67, "optB88-vdW": -0.75, "BEEF-vdW": -0.66}, "work_function_of_the_clean_slab_eV": {"rev-vdW-DF2": 5.68, "r²SCAN+rVV10": 5.62, "optB88-vdW": 5.76, "BEEF-vdW": 5.79}, "tilt_of_each_tail_degrees": [85, 65], "thickness_Å": 3.9, "gauche_bonds_within_the_cell's_tails": 0, "each_molecule's_bonds_to_the_face_Å": ["O–Ru 2.08, O–Ru 2.08", "O–Ru 2.09"], "packings_relaxed_with_the_potential": 458, "DFT's_other_packings_above_it_eV_per_molecule": [0.01, 0.02, 0.12], "doubts": ["Some of these results are doubtful; see the notes after them."], "notes_on_the_results": {"doubts": ["A run with spin in rev-vdW-DF2, on the relaxations' k-points, kept 1.8 μB a cell, which the values leave out."]}}, {"molecules_per_nm²": 2.55, "area_per_molecule_Å²": 39.2, "molecules_in_the_cell": 1, "k_points": "7×7", "energy_of_the_equation_per_molecule_eV": {"rev-vdW-DF2": -3.06, "r²SCAN+rVV10": -3.28, "optB88-vdW": -3.31, "BEEF-vdW": -2.55}, "energy_per_area_in_rev-vdW-DF2_eV_per_nm²": -7.8, "change_of_work_function_eV": {"rev-vdW-DF2": -0.99, "r²SCAN+rVV10": -0.9, "optB88-vdW": -0.96, "BEEF-vdW": -0.87}, "work_function_of_the_clean_slab_eV": {"rev-vdW-DF2": 5.68, "r²SCAN+rVV10": 5.61, "optB88-vdW": 5.75, "BEEF-vdW": 5.78}, "tilt_of_each_tail_degrees": [88], "thickness_Å": 3.1, "gauche_bonds_within_the_cell's_tails": 0, "each_molecule's_bonds_to_the_face_Å": ["O–Ru 2.07, O–Ru 2.12"], "packings_relaxed_with_the_potential": 207, "DFT's_other_packings_above_it_eV_per_molecule": [0.03, 0.04], "doubts": ["Some of these results are doubtful; see the notes after them."], "notes_on_the_results": {"doubts": ["A run with spin in rev-vdW-DF2, on the relaxations' k-points, kept 1.2 μB a cell, which the values leave out."]}}], "between_the_densities": {"molecules_per_nm²_with_the_lowest_energy_per_molecule": {"rev-vdW-DF2": 2.55, "r²SCAN+rVV10": 2.55, "optB88-vdW": 2.55, "BEEF-vdW": 2.55}, "one_density_is_within_0.05_eV_of_the_lowest_in_every_method": true, "energy_of_each_added_molecule_eV": {"from 2.55 to 3.40 per nm²": {"rev-vdW-DF2": -1.4, "r²SCAN+rVV10": -1.5, "optB88-vdW": -1.6, "BEEF-vdW": -0.8}, "from 3.40 to 5.10 per nm²": {"rev-vdW-DF2": -0.9, "r²SCAN+rVV10": -0.9, "optB88-vdW": -1.1, "BEEF-vdW": -0.8}}, "note": "An added molecule's energy is a small difference between two layers, which magnifies their errors several times."}, "structure_of_one_layer": {"molecules_per_nm²": 3.4, "cell_Å": [[-1.595, 8.712, 0.0], [-6.114, -3.485, 0.0], [0.0, 0.0, 36.0]], "atoms_Å": ["O -5.14 3.48 1.00 held", "Ru -0.80 4.36 2.23 held", "Ru -3.85 2.61 2.23 held", "O -4.94 1.02 2.23 held", "O -2.77 4.21 2.23 held", "O -5.14 3.48 3.46 held", "O -3.37 6.09 4.15", "Ru -5.15 3.47 5.40", "Ru -5.64 -0.01 5.38", "O -3.17 3.62 5.40", "O -4.55 1.59 5.37", "O -3.36 6.08 6.61", "O -5.19 3.40 7.33", "Ru -3.44 6.06 8.54", "Ru -3.89 2.55 8.58", "O -4.97 0.94 8.68", "O -2.83 4.18 8.56", "O -5.18 3.46 9.84", "O -2.57 1.74 1.00 held", "Ru -4.34 -0.87 2.23 held", "Ru -1.28 0.87 2.23 held", "O -2.37 -0.73 2.23 held", "O -6.32 -1.02 2.23 held", "O -2.57 1.74 3.46 held", "O -0.81 4.34 4.14", "Ru -2.58 1.73 5.40", "Ru -3.06 -1.75 5.38", "O -0.61 1.87 5.40", "O -1.98 -0.15 5.37", "O -0.79 4.36 6.64", "O -2.60 1.71 7.33", "Ru -0.84 4.30 8.59", "Ru -1.30 0.83 8.59", "O -2.39 -0.75 8.53", "O -6.32 -1.05 8.59", "O -2.56 1.73 9.92", "O 0.00 -0.00 1.00 held", "Ru -3.37 6.10 2.23 held", "Ru -6.42 4.36 2.23 held", "O -1.39 6.24 2.23 held", "O -5.34 5.95 2.23 held", "O 0.00 -0.00 3.46 held", "O -4.35 -0.89 4.15", "Ru -0.01 -0.01 5.39", "Ru -2.08 5.22 5.38", "O -5.75 5.35 5.41", "O -7.11 3.33 5.37", "O -4.36 -0.86 6.62", "O -0.05 -0.06 7.33", "Ru -4.34 -0.94 8.55", "Ru -6.48 4.29 8.57", "O -1.46 6.17 8.67", "O -5.39 5.88 8.44", "O -0.02 -0.04 9.68", "O -4.08 -1.20 10.59", "C -3.17 -1.93 11.15", "O -2.18 -2.53 10.59", "C -3.31 -2.14 12.64", "C -4.45 -3.15 12.94", "C -5.84 -2.53 12.86", "C -6.93 -3.58 13.03", "H -3.54 -1.18 13.12", "H -2.35 -2.52 13.02", "H -4.38 -4.01 12.26", "H -4.28 -3.55 13.96", "H -5.93 -1.75 13.64", "H -5.96 -2.02 11.89", "H -7.93 -3.14 12.96", "H -6.84 -4.34 12.24", "H -6.85 -4.09 14.01", "O -6.40 2.33 11.67", "C -7.06 1.26 11.66", "O -7.24 0.49 10.63", "C -7.65 0.81 12.98", "C -8.82 -0.17 12.94", "C -9.30 -0.51 14.36", "C -10.48 -1.48 14.37", "H -7.92 1.73 13.53", "H -6.81 0.37 13.55", "H -9.65 0.26 12.35", "H -8.53 -1.10 12.44", "H -8.45 -0.93 14.93", "H -9.58 0.42 14.88", "H -10.78 -1.74 15.40", "H -11.35 -1.05 13.85", "H -10.22 -2.42 13.84", "H -5.65 2.90 10.59", "H -2.10 2.45 10.43"]}, "run_times": ["rev-vdW-DF2 relaxation of a molecule in VASP, with the learned potential PET-MAD-S choosing the steps, 2 runs (17 atoms): 191 to 204 s each on 32 vCPUs (AMD EPYC).", "single points of a molecule in VASP, in rev-vdW-DF2, optB88-vdW, BEEF-vdW (17 atoms): 233 s on 32 vCPUs (AMD EPYC).", "single points of a molecule in VASP, in r²SCAN+rVV10 (17 atoms): 247 s on 32 vCPUs (Intel Xeon).", "search over packings with the learned potential PET-MAD-S and D3, 12 runs (58 to 88 atoms): 557 to 1,992 s each on 32 vCPUs (AMD EPYC, Intel Xeon).", "rev-vdW-DF2 relaxation in VASP, with the learned potential PET-MAD-S choosing the steps, 13 runs (53 to 88 atoms): 1,545 to 5,314 s each on 32 vCPUs (AMD EPYC, Intel Xeon).", "rev-vdW-DF2 relaxation in VASP, with the learned potential PET-MAD-S choosing the steps, 4 runs (36 atoms): 1,250 to 2,896 s each on 16 vCPUs (AMD EPYC, Intel Xeon).", "single points in VASP, in rev-vdW-DF2, optB88-vdW, BEEF-vdW, 8 runs (53 to 88 atoms): 2,111 to 5,495 s each on 32 vCPUs (AMD EPYC, Intel Xeon).", "single points in VASP, in rev-vdW-DF2, optB88-vdW, BEEF-vdW, 2 runs (36 atoms): 2,293 to 3,758 s each on 16 vCPUs (AMD EPYC).", "single points in VASP, in r²SCAN+rVV10, 5 runs (36 to 88 atoms): 2,671 to 6,643 s each on 32 vCPUs (AMD EPYC, Intel Xeon).", "single points in VASP, in rev-vdW-DF2, with spin, 3 runs (53 to 88 atoms): 1,056 to 1,724 s each on 32 vCPUs (AMD EPYC).", "search over packings with the learned potential PET-MAD-S and D3, 6 runs (47 to 53 atoms): 166 to 402 s each on 16 vCPUs (AMD EPYC, Intel Xeon)."]}